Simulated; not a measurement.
{"subject": "Segregation of C to the Σ9 (221)[1-10] symmetric tilt boundary of Ir (fcc)", "series": ["Guests at the Σ9 (221)[1-10] symmetric tilt boundary of Ir (fcc), in which the guest changes", "C at the grain boundaries of Ir (fcc), in which the boundary changes", "C at the Σ9 (221)[1-10] symmetric tilt boundary of fcc metals, in which the host changes"], "method": "Plane-wave PAW r²SCAN, at a cutoff of 570 eV, with no spin–orbit coupling, zero-point energy or entropy. The periodic cell has 152 sites and one guest for every 0.89 nm² of the boundary, 9.8 Å from its images. Its size is fixed, and its second boundary, whose atoms are held, is 12.5 Å away. The learned potential PET-MAD proposed forms at the boundary from 56 starts. r²SCAN relaxed 6 of those forms, mostly the likeliest to be lowest. The perfect crystal, in a cell of 108 sites, was searched likewise. The starts had the guest both on sites and in holes, and an atom that it replaces goes to the perfect crystal. A guest beside a vacancy wasn't tried, and a large one may lie lower there. Relaxations ran to 0.015 eV/Å, looser than the program's default, on 4 k-points with a Gaussian smearing of 0.25 eV. Each energy is a single point on 28 k-points, at a smearing of 0.15 eV, with a search for lower electronic states, extrapolated to no smearing. In those the program solves a few k-points and interpolates to the rest, which isn't its default, and the search's trials take a coarser mesh. The other cells' meshes are about as dense. The other methods are such single points on r²SCAN's lowest structures, scaled to their own volume of Ir: PBEsol (390 eV, lengths × 0.9959) and RPBE (390 eV, lengths × 1.011). Neighbours are an element's atoms up to 1.25 times as far as its nearest. A segregation energy is a form's energy less that of the guest's lowest form in the perfect crystal, so a negative one means that the boundary binds it. Whether the guest would dissolve or precipitate isn't tested.", "known_errors": "In our tests on 14 cases in metals, twice the area moved the lowest segregation energy by 0.04 eV on average (6% of the mean size, and at most 0.20 eV), and the change in the work of separation by 0.05 eV on average (5% of the mean size, and at most 0.39 eV). Harder searches on other potentials found a form over 0.05 eV lower, in the bulk or at the boundary, in none of 40 random cases, and on the faces in 1 of 40.", "lab_check": "This sort missed its lab check, of segregation energies in metals. Differences between guests' enthalpies in one metal were off by 0.43 eV, or 139% of their measured size. The median of three of our higher-energy boundaries stood for a polycrystal. Ours is the lowest site's energy at 0 K, while a measurement is made hot, and averages over many sites.", "clean_boundary": {"method": "r²SCAN", "crystal": "fcc", "sigma": 9, "disorientation_deg": 38.94, "energy_J_m2": 1.286, "excess_volume_A": 0.3, "work_of_separation_J_m2": 4.45, "roomiest_hole_radius_A": 2.12, "roomiest_hole_radius_in_the_bulk_A": 1.92, "repeat_in_coincidence_cells": 1, "found_by": "A search of 1,811 trials on interatomic potentials, ranked by the learned PET-MAD, varied the grains' slide, the boundary's number of atoms and its repeat, at the crystal's composition. r²SCAN relaxed the lowest candidates, and this is the lowest of those that ended soundly, or the simplest that ties with it."}, "in_the_perfect_crystal": [{"form": "interstitial", "r²SCAN": {"nearest_site_of_the_clean_cell_A": 1.92, "guest_to_neighbours_A": {"Ir": [2.03, 2.03, 2.03, 2.03, 2.03, 2.03]}, "guest_Voronoi_volume_A3": 8.4, "largest_move_of_the_host_A": 0.11, "guest_Bader_charge_e": -0.67}}, {"form": "off its site, with one Ir site left empty 1.9 Å away", "r²SCAN": {"site_without_the_guest": {"neighbours": "12 Ir at a mean 2.72 Å", "Voronoi_volume_A3": 14.2}, "guest_off_that_site_A": 1.86, "guest_to_neighbours_A": {"Ir": [1.99, 1.99, 1.99, 1.99, 2.05]}, "guest_Voronoi_volume_A3": 11.3, "largest_move_of_the_host_A": 0.08, "guest_Bader_charge_e": -0.59, "above_the_lowest_eV": 0.56}}], "at_the_boundary": [{"form": "interstitial, 0.9 Å from the plane", "such_places_per_nm2": 9.02, "r²SCAN": {"nearest_site_of_the_clean_cell_A": 1.88, "guest_to_neighbours_A": {"Ir": [2.01, 2.03, 2.05, 2.07, 2.07]}, "guest_Voronoi_volume_A3": 10.9, "largest_move_of_the_host_A": 0.15, "guest_Bader_charge_e": -0.55, "segregation_energy_eV": -1.74}}, {"form": "interstitial, 0.3 Å from the plane", "such_places_per_nm2": 9.02, "r²SCAN": {"nearest_site_of_the_clean_cell_A": 2.04, "guest_to_neighbours_A": {"Ir": [2.05, 2.06, 2.07, 2.08, 2.47, 2.49]}, "guest_Voronoi_volume_A3": 10.5, "largest_move_of_the_host_A": 0.17, "guest_Bader_charge_e": -0.55, "segregation_energy_eV": -1.2}}, {"form": "interstitial, 0.3 Å from the plane", "such_places_per_nm2": 9.02, "r²SCAN": {"nearest_site_of_the_clean_cell_A": 2.02, "guest_to_neighbours_A": {"Ir": [2.0, 2.06, 2.07, 2.1, 2.1]}, "guest_Voronoi_volume_A3": 10.3, "largest_move_of_the_host_A": 0.09, "guest_Bader_charge_e": -0.56, "segregation_energy_eV": -1.12}}, {"form": "interstitial, on the plane", "such_places_per_nm2": 9.02, "r²SCAN": {"nearest_site_of_the_clean_cell_A": 1.61, "guest_to_neighbours_A": {"Ir": [1.86, 1.93, 1.98, 1.98]}, "guest_Voronoi_volume_A3": 11.5, "largest_move_of_the_host_A": 0.26, "guest_Bader_charge_e": -0.48, "segregation_energy_eV": -0.76}}, {"form": "interstitial, 0.4 Å from the plane", "such_places_per_nm2": 9.02, "r²SCAN": {"nearest_site_of_the_clean_cell_A": 1.86, "guest_to_neighbours_A": {"Ir": [1.97, 1.97, 1.98, 1.98, 2.02]}, "guest_Voronoi_volume_A3": 9.7, "largest_move_of_the_host_A": 0.12, "guest_Bader_charge_e": -0.65, "segregation_energy_eV": -0.73}}, {"form": "off its site, 0.9 Å from the plane, with one Ir site left empty 2.1 Å away", "such_places_per_nm2": 9.02, "r²SCAN": {"site_without_the_guest": {"neighbours": "11 Ir at a mean 2.71 Å", "Voronoi_volume_A3": 15.1}, "guest_off_that_site_A": 2.14, "guest_to_neighbours_A": {"Ir": [1.95, 1.98, 2.02, 2.03]}, "guest_Voronoi_volume_A3": 13.5, "largest_move_of_the_host_A": 0.09, "guest_Bader_charge_e": -0.48, "segregation_energy_eV": -0.39}}], "lowest_form": {"segregation_energy_eV": {"r²SCAN": -1.74, "PBEsol": -1.71, "RPBE": -1.52}, "agreement": "The methods agree on the sign. In r²SCAN, PBEsol and RPBE the boundary binds the guest. They span 0.22 eV, or 13% of the largest."}, "cohesion": {"method": "The cell is parted at the weakest cut that was found for the clean boundary (others may be as weak) by 13 Å of vacuum, with a dipole correction, and relaxed. The change in the work of separation is the guest's energy on the faces less that in its lowest form at the boundary (Rice and Wang's measure), so a positive one strengthens it and a negative one embrittles it. This is ideal brittle parting, with no plasticity, and it matters only as far as the guest gathers there. r²SCAN relaxed 4 of the potential's forms on the faces.", "lab_check": "This sort passed its lab check, of the sign of a guest's effect on cohesion in metals. Most of those measurements are loose, and the size of the change is unchecked.", "with_the_guest_in_its_lowest_form_on_or_just_under_either_face": {"form": "added, 0.3 Å beneath the outermost plane of a face, though open to the vacuum", "r²SCAN": {"guest_to_neighbours_A": {"Ir": [1.95, 1.95, 2.08, 2.08]}, "largest_move_of_the_host_A": 0.13, "guest_Bader_charge_e": -0.53, "change_in_work_function_eV": 0.08, "segregation_energy_eV": -2.34}, "change_in_work_of_separation_eV_per_guest": {"r²SCAN": -0.6, "PBEsol": -0.54, "RPBE": -0.58}, "at_this_coverage": {"r²SCAN": {"J_m2": -0.11, "percent_of_the_clean_work": -2.4}}, "agreement": "The methods agree on the sign. In r²SCAN, PBEsol and RPBE it lowers the work of separation of the boundary. They span 0.06 eV, or 10% of the largest."}, "with_the_guest_left_where_that_cut_finds_it": "the same form"}, "structure": {"about": "The lowest form at the boundary, relaxed in r²SCAN, in Å, from the guest outwards. The boundary is normal to z.", "cell": [[5.438, 8.156, 0.0], [-5.438, 8.156, 0.0], [0.0, 0.0, 24.958]], "atoms": "C 0.00 0.00 0.00; Ir 0.00 1.85 -0.80; Ir 0.00 -1.98 0.46; Ir 0.00 0.09 2.05; Ir 1.40 -0.44 -1.45; Ir -1.40 -0.44 -1.45; Ir 1.39 2.30 1.51; Ir -1.39 2.30 1.51; Ir 2.74 -1.89 0.42; Ir -2.74 -1.89 0.42; Ir 2.75 1.80 -0.78; Ir -2.75 1.80 -0.78; Ir 2.73 0.07 2.11; Ir -2.73 0.07 2.12; Ir 0.00 -2.73 -2.15; Ir 0.00 0.93 -3.41; Ir 1.37 -2.26 2.71; Ir -1.37 -2.26 2.70; Ir 1.37 -4.06 -0.26; Ir -1.37 -4.06 -0.26; Ir -1.36 4.12 -0.25; Ir 1.36 4.12 -0.26; Ir 4.09 -0.44 -1.46; Ir -4.09 -0.44 -1.46; Ir 2.71 -2.69 -2.12; Ir -2.71 -2.68 -2.12; Ir 2.71 0.92 -3.36; Ir -2.72 0.92 -3.36; Ir 1.36 3.19 -2.76; Ir -1.36 3.19 -2.76; Ir 1.35 1.40 4.00; Ir -1.36 1.40 4.00; Ir 1.35 -1.35 -4.06; Ir -1.35 -1.35 -4.06; Ir 0.00 -0.88 4.64; Ir 0.00 3.66 3.36; Ir 2.72 -0.87 4.63; Ir -2.72 -0.87 4.63; Ir 0.00 -4.49 3.36; Ir 2.72 3.67 3.36; Ir -2.72 3.67 3.36; Ir 1.36 -4.98 -2.76; Ir -1.36 -4.98 -2.76; Ir 0.00 5.46 -2.13; Ir 4.08 1.40 4.01; Ir -4.08 1.40 4.01; Ir -4.08 -1.34 -4.04; Ir 4.08 -1.34 -4.04; Ir 0.00 -3.63 -4.67; Ir 1.36 2.29 -5.31; Ir -1.36 2.29 -5.31; Ir 0.00 0.04 -5.95; Ir 1.36 -5.91 1.50; Ir -1.36 -5.91 1.50; Ir 1.36 -3.13 5.26; Ir -1.36 -3.13 5.26; Ir 0.00 6.29 0.40; Ir 0.00 -6.38 -0.77; Ir 2.71 -3.62 -4.68; Ir -2.72 -3.62 -4.68; Ir 0.00 4.53 -4.67; Ir 0.00 2.75 5.92; Ir -2.72 0.04 -5.94; Ir 2.72 0.04 -5.94; Ir 1.35 5.90 2.69; Ir -1.36 5.90 2.69; Ir 1.36 0.47 6.55; Ir -1.36 0.47 6.55; Ir 2.72 2.75 5.93; Ir -2.72 2.75 5.93; Ir 1.36 -2.25 -6.58; Ir -1.36 -2.25 -6.58; Ir -1.36 5.02 5.26; Ir 1.36 5.02 5.26; Ir 0.00 -1.78 7.20; Ir 4.08 0.47 6.56; Ir -4.08 0.47 6.56; Ir 2.72 -1.78 7.19; Ir -2.72 -1.78 7.19; Ir 0.00 -7.23 -3.37; Ir 0.00 -5.40 5.93; Ir -1.36 -5.88 -5.30; Ir 1.36 -5.88 -5.30; Ir 0.00 3.65 -7.24; Ir 1.36 1.39 -7.87; Ir -1.36 1.39 -7.87; Ir 0.00 -8.09 2.11; Ir 0.00 -4.51 -7.24; Ir 0.00 -0.88 -8.49; Ir 2.72 3.64 -7.24; Ir -2.72 3.64 -7.24; Ir 0.00 7.28 4.63; Ir 0.00 1.85 8.45; Ir -1.36 -4.03 7.82; Ir 1.36 -4.03 7.82; Ir 1.36 5.91 -6.57; Ir -1.36 5.91 -6.57; Ir 1.36 4.13 7.82; Ir -1.36 4.13 7.82; Ir 2.72 -0.88 -8.49; Ir -2.72 -0.88 -8.49; Ir 4.08 1.39 -7.87; Ir -4.08 1.39 -7.87; Ir 2.72 1.85 8.45; Ir -2.72 1.85 8.45; Ir 1.36 -0.42 9.12; Ir -1.36 -0.42 9.12; Ir 0.00 6.38 7.19; Ir -1.36 -3.15 -9.14; Ir 1.36 -3.14 -9.14; Ir 4.08 -0.42 9.12; Ir -4.08 -0.42 9.12; Ir 0.00 -8.11 -5.94; Ir 0.00 -2.68 9.74; Ir 0.00 2.79 -9.82; Ir 2.72 -2.68 9.75; Ir -2.72 -2.68 9.75; Ir 1.36 0.45 -10.37; Ir -1.36 0.45 -10.37; Ir 1.36 5.01 -9.14; Ir -1.36 5.01 -9.14; Ir 0.00 -6.31 8.45; Ir 2.72 2.79 -9.82; Ir -2.72 2.79 -9.82; Ir 1.36 3.20 10.37; Ir -1.36 3.20 10.37; Ir 0.00 0.94 11.02; Ir 0.00 -1.73 -10.99; Ir 4.08 0.45 -10.37; Ir -4.08 0.45 -10.37; Ir 0.00 7.28 -8.49; Ir 0.00 5.48 9.75; Ir 0.00 -5.37 -9.82; Ir 2.72 0.94 11.02; Ir -2.72 0.94 11.02; Ir 2.72 -1.73 -10.99; Ir -2.72 -1.73 -10.99; Ir 1.36 -4.95 10.37; Ir -1.36 -4.95 10.37; Ir 1.36 -1.29 11.70; Ir -1.36 -1.29 11.70; Ir -1.36 2.35 -12.08; Ir 1.36 2.35 -12.08; Ir 4.08 -1.29 11.70; Ir -4.08 -1.29 11.70; Ir 0.00 6.43 -10.99; Ir 0.00 -3.62 12.25; Ir 2.72 -3.62 12.25; Ir -2.72 -3.62 12.25; Ir 0.00 4.53 12.25; Ir 0.00 -7.22 11.02; Ir 1.36 -5.80 -12.08; Ir -1.36 -5.80 -12.08"}, "run_times": ["relaxations with the learned potential PET-MAD, which propose the guest's sites, 4 runs (108 to 152 atoms): 80 to 341 s each on 16 vCPUs (AMD EPYC, Intel Xeon).", "r²SCAN relaxation, 4 runs (108 to 109 atoms): 135 to 255 s each on 8 vCPUs (AMD EPYC).", "r²SCAN single point, with a search for lower electronic states, in the DFT code, 2 runs (108 to 152 atoms): 302 to 891 s each on 16 vCPUs (AMD EPYC).", "r²SCAN single point, with a search for lower electronic states, in the DFT code, 11 runs (108 to 153 atoms): 42 to 83 s each on one H200.", "PBEsol stresses of the perfect crystal, for its lattice, in the DFT code (1 atoms): 5 s on 16 vCPUs (AMD EPYC).", "PBEsol single point, with a search for lower electronic states, in the DFT code (109 atoms): 22 s on one H100.", "PBEsol single point, with a search for lower electronic states, in the DFT code, 4 runs (108 to 153 atoms): 19 to 31 s each on one H200.", "RPBE stresses of the perfect crystal, for its lattice, in the DFT code (1 atoms): 5 s on 16 vCPUs (AMD EPYC).", "RPBE single point, with a search for lower electronic states, in the DFT code, 5 runs (108 to 153 atoms): 21 to 39 s each on one H200.", "r²SCAN relaxation, 5 runs (152 to 153 atoms): 12 to 23 s each on one H200.", "r²SCAN relaxation, 9 runs (152 to 153 atoms): 223 to 1,091 s each on 16 vCPUs (AMD EPYC, Intel Xeon).", "PBEsol single point, with a search for lower electronic states, in the DFT code (153 atoms): 703 s on 16 vCPUs (Intel Xeon).", "RPBE single point, with a search for lower electronic states, in the DFT code (153 atoms): 576 s on 16 vCPUs (Intel Xeon)."]}